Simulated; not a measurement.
{"series": "Adsorption of Hf(NMe2)4 on hydroxylated HfO₂", "what_changes": "its form and face", "about": "These values are gathered from the members' own records, and the series may have further members that aren't given here. A pair of members is compared in the methods that have both. The methods disagree on it if two put it in opposite orders, each by more than any stated margin, and it's otherwise too close to tell if one is within that margin. Signs are counted likewise. A percentage is null where the mean size is within the margin. Agreement between methods doesn't show that they're right.", "quantities": [{"quantity": "adsorption energy, in eV", "methods_and_checks": ["Plane-wave PAW DFT, with one adsorbate in a periodic slab's cell. A learned potential proposed the poses, r²SCAN+rVV10 relaxed the best, and the other functionals took its lowest structure, which they relaxed again on metals and left as it was elsewhere, so another form may be lower in them. Each value is for the lowest structure found in which the adsorbate stays whole, counted from the clean slab and the free adsorbate, and is negative for binding. A member that reacted in every start, or in effect in its lowest structure, is missing. Reactions weren't searched for and no barrier was calculated, so a member with no remark on a lower product may be only metastable too. Members can also differ in their cell, as each one's coverage shows, and unlike surfaces in their slab's thickness and in how fully they're ended."], "members": [{"member": "hydroxylated monoclinic HfO₂(-111), with 2.3 terminal OH and 2.3 bridging OH per nm²", "note": "0.8 per nm²; Hf bonded to the surface's O at 2.14 Å, hydrogen-bonded; the search also met a lower product of a reaction, at -4.08 eV in r²SCAN+rVV10; its class is unchecked against measurements", "r²SCAN+rVV10": -3.12, "rev-vdW-DF2": -2.4, "RPBE-D3": -2.38, "HSE06-D3": -3.15, "ωB97M-V": -3.34}, {"member": "hydroxylated monoclinic HfO₂(001), with 7.6 bridging OH per nm²", "note": "0.9 per nm²; Hf bonded to the surface's O at 2.17 Å; the search also met a lower product of a reaction, at -2.95 eV in r²SCAN+rVV10; its class is unchecked against measurements", "r²SCAN+rVV10": -2.41, "rev-vdW-DF2": -1.74, "RPBE-D3": -1.65, "HSE06-D3": -2.5, "ωB97M-V": -2.74}, {"member": "amorphous HfO₂ with 6.7 OH per nm²", "note": "0.8 per nm²; Hf bonded to the surface's O at 2.13 Å, hydrogen-bonded, with 1 Hf–O bond of the slab opened; the search also met a lower product of a reaction, at -3.05 eV in r²SCAN+rVV10; its class is unchecked against measurements", "r²SCAN+rVV10": -2.19, "rev-vdW-DF2": -1.83, "RPBE-D3": -1.83, "HSE06-D3": -2.18, "ωB97M-V": -2.24}], "agreement": {"margin": 0.05, "all methods": {"on_each_member's_sign": {"agree": 3, "disagree": 0}, "on_each_pair's_order": {"agree": 2, "disagree": 1}}, "rev-vdW-DF2 against r²SCAN+rVV10": {"on_each_member's_sign": {"agree": 3, "disagree": 0}, "on_each_pair's_order": {"agree": 2, "disagree": 1}, "mean_difference": 0.583, "mean_absolute_difference_as_percent_of_the_mean_size": 22.7, "mean_absolute_difference_in_changes_between_members_as_percent_of_their_mean_size": 38.7}, "RPBE-D3 against r²SCAN+rVV10": {"on_each_member's_sign": {"agree": 3, "disagree": 0}, "on_each_pair's_order": {"agree": 2, "disagree": 1}, "mean_difference": 0.62, "mean_absolute_difference_as_percent_of_the_mean_size": 24.1, "mean_absolute_difference_in_changes_between_members_as_percent_of_their_mean_size": 43.0}, "HSE06-D3 against r²SCAN+rVV10": {"on_each_member's_sign": {"agree": 3, "disagree": 0}, "on_each_pair's_order": {"agree": 3, "disagree": 0}, "mean_difference": -0.0367, "mean_absolute_difference_as_percent_of_the_mean_size": 1.7, "mean_absolute_difference_in_changes_between_members_as_percent_of_their_mean_size": 10.8}, "ωB97M-V against r²SCAN+rVV10": {"on_each_member's_sign": {"agree": 3, "disagree": 0}, "on_each_pair's_order": {"agree": 3, "disagree": 0}, "mean_difference": -0.2, "mean_absolute_difference_as_percent_of_the_mean_size": 7.8, "mean_absolute_difference_in_changes_between_members_as_percent_of_their_mean_size": 30.1}}}]}